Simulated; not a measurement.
{"formula": "YPtCuSi2", "space_group": "P4/nmm", "property": "Bader charges", "method": {"name": "r²SCAN, with Bader's analysis of the density", "program": "our DFT code", "known_error": "In our tests on over 100 crystals, our DFT code's and VASP's mean charges of an element differed by 0.01 e in the median, and by about 0.3 e at most, in perchlorates, where our DFT code's match a calculation with all the electrons."}, "notes": ["Sites are numbered by element in the order of the structure's list, and are given only where an element's atoms differ by 0.05 e or more.", "A Bader charge is not an oxidation state: in a salt it's usually smaller, and in an alloy it also counts how the atoms share the space.", "Our own script averages the atoms' charges, and gives any maximum of the density on a bond between two like atoms of a non-metal or metalloid to those atoms.", "Electrons between the atoms, as in an electride, count as an atom's unless the density has a maximum there.", "The values leave out spin–orbit coupling."], "values": {"mean_charges_e": {"Y": 1.78, "Pt": -2.4, "Cu": -0.38, "Si": 0.5}, "charges_of_unlike_sites_e": {"Si1": 1.22, "Si2": -0.22}, "mean_basin_volumes_Å3": {"Y": 14.9, "Pt": 25.7, "Cu": 14.7, "Si": 13.8}}, "structure": {"origin_choice": 2, "cell": {"a": 4.061, "c": 10.037}, "sites": [["Y", "2c", 0.25, 0.25, 0.2385], ["Pt", "2c", 0.25, 0.25, 0.6296], ["Cu", "2a", 0.75, 0.25, 0], ["Si", "2b", 0.75, 0.25, 0.5], ["Si", "2c", 0.25, 0.25, 0.8704]], "relaxed_in": "r²SCAN", "starting_structure": "a guess, made by putting other elements into another crystal's structure, and relaxing or resizing it with learned potentials"}, "ground_state": {"method": "r²SCAN", "program": "our DFT code", "energy_above_hull_meV_per_atom": 11, "magnetic_order": "none"}, "run_times": {"this_property": ["Our DFT code, r²SCAN single point with Bader charges (10 atoms, 576 k-points): 34 s on 4 vCPUs (AMD EPYC)."]}}